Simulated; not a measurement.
{"material": "P6₃/mmc Tm(0001) on P6₃/mmc K₃Bi(0001)", "family": "metals on semiconductors and insulators", "design": {"substrate": "K3Bi", "film": "Tm", "fit": 1}, "method": "One abrupt interface between two stoichiometric slabs in vacuum, at 0 K, with the film strained to the substrate. Indices are on the axes of each space group's standard setting. Each crystal was relaxed beforehand in r²SCAN+rVV10 in VASP. The learned potential PET-MAD ranked its faces and endings, and with D3 chose the arrangement, and but for magnetic metals and some other magnets set the film's thinning and inner displacements and each slab's far face, which DFT holds as they are. r²SCAN+rVV10 in our DFT code (PAW, 480 eV, dipole correction) relaxed up to 6 Å on each side of the interface, and the same atoms of each slab alone, for up to three pairs of endings. The values are those of the pair with the highest work of separation less the cost of its two cuts, which is the potential's less what the bare slabs gain in DFT. Band edges are those of the unstrained bulk crystals in HSE06, plus any spin–orbit shift, lined up by the atoms' potentials in each slab's middle, and followed to the interface along any field there. The spin–orbit shifts of K₃Bi are HSE06's own, on that build. They're how far the whole zone's edges move, against the mean potential, when the coupling is turned on.", "check_against_measurements": {"summary": "The barriers were compared with published measurements on 249 pairs, whatever face was measured and with a pair's two barriers related by its measured gap, and were 0.45 eV off for electrons and 0.53 for holes (root mean square), with the largest misses on wide gaps. Their differences between two substrates under one metal beat predicting none, though for electrons only narrowly without the gaps of over 5 eV, but those between two metals on one substrate didn't: they were 0.44 eV off against 0.38, though 70% of those measured at 0.2 eV or more had the right sign. The works were compared with those of 62 pairs, mostly from liquid drops on ceramics or glass and then raised by 28% (the median by which the solid metals' calculated surface energies exceed their liquids' measured surface tensions), and were 0.76 J/m² too high on average, most of all on nitrides, SiC and diamond, and their differences were worse than predicting none (1.04 against 0.54 J/m²). The dipole is unchecked. Where two metals' barriers were calculated to differ by 0.65 eV or more, the measured difference was typically a third of that, so a ranking of metals is the calculation's, and may not hold in real contacts. The 25 electron barriers that were calculated at 0.6 eV or less, with 1.5 eV or more for holes, were 0.5 eV too low on average. About a fifth of the library was added after this comparison: most of its magnets, ordered alloys and semimetals, every crystal of over 24 atoms, and those with Pr, Nd or a noble gas. Eleven electron barriers with those metals, seven of them Cr's, were then 0.77 eV off, or 0.43 without Cr on BN, which was 2.2 eV too low. Three more were stopped unfinished.", "properties": {"electron barrier": {"bar": "missed, with an error in a change of substrate of 0.63 eV, against a bar of 0.40 and 1.31 for predicting no change", "least_change_taken_as_resolved": "0.65 eV"}, "hole barrier": {"bar": "missed, with an error in a change of substrate of 0.80 eV, against a bar of 0.40 and 1.71 for predicting no change", "least_change_taken_as_resolved": "0.8 eV"}}, "failed": {"a barrier's change between two metals on one substrate": "an error of 0.44 eV, against a bar of 0.40 and 0.38 for predicting no change", "work of separation": "an error in a change of 1.04 J/m², against a bar of 0.45 and 0.54 for predicting no change"}}, "known_limit": "Against measurements of liquid metals on crystals with a gap, this method's works of separation did worse than predicting no change. They are those of ideal, clean faces, and can be many times the measured ones, above all on diamond, SiC and nitrides. Where our DFT code holds a lanthanide's 4f shell in the core, it uses pslibrary's PAW files with an added f projector. That projector was set by agreement with VASP, so a repeat in VASP isn't wholly independent.", "warnings": ["The 4f electrons of Tm are held in the core, as for a trivalent atom, by pslibrary's PAW files with an added f projector that was set by agreement with VASP.", "Nothing tests how far the two crystals would react in time, or whether this interface could be grown. Other faces, endings or oxygen contents can give very different values."], "caution": "Some of these results are doubtful; see the notes after them.", "substrate": {"formula": "K3Bi", "space_group": "P6_3/mmc", "lattice_lengths_A": [6.129, 6.129, 10.856], "face": "(0001)", "cells_in_the_ending": 1, "outer_planes_before_relaxing": "K, KBi at 1.8 Å", "on_the_relaxed_bare_face": "each element's outermost atom lies at a depth of 0.0 Å for K and 1.8 Å for Bi", "hse06_gap_eV": 0.06, "r2scan_rvv10_gap_without_spin_orbit_coupling_eV": 0.44, "spin_orbit_coupling_included": true, "bare_ionisation_energy_eV": 2.26, "bare_electron_affinity_eV": 2.2}, "film": {"formula": "Tm", "space_group": "P6_3/mmc", "lattice_lengths_A": [3.548, 3.548, 5.491], "face": "(0001)", "cells_in_the_ending": 1, "outer_planes_before_relaxing": "Tm, Tm at 2.7 Å", "note": "The lattice lengths are the unstrained crystal's, and the bare levels the strained film's.", "bare_work_function_eV": 3.43}, "fit": "3 cells of Tm(0001) on 1 of K₃Bi(0001), with [01-10] along [11-20], in 32.5 Å² and 35 atoms; the film is strained by −0.3% and −0.3% in the plane and +0.3% along its normal", "values": {"electron_barrier_eV": -0.66, "hole_barrier_eV": 0.72, "work_of_separation_J_per_m2": 0.58, "shortest_distance_across_A": 3.35, "interface_dipole_eV": 1.9}, "standard_errors": {"electron_barrier_eV": 0.66, "hole_barrier_eV": 0.66, "interface_dipole_eV": 0.66}, "definitions": {"electron_barrier_eV": "The substrate's conduction edge less the Fermi level.", "hole_barrier_eV": "The Fermi level less the substrate's valence edge.", "work_of_separation_J_per_m2": "The energy to part the interface into two relaxed slabs, with the film still strained.", "shortest_distance_across_A": "The shortest distance between an atom of the substrate and one of the film.", "interface_dipole_eV": "How far joining raises the film's levels against the substrate's, from where a common vacuum level puts them.", "standard_errors": "Rough allowances for tied endings, a field in a slab, charge in r²SCAN's bands or a semimetal's gap on the k-mesh. They aren't statistical, and leave out the method's own error."}, "search": ["the learned potential PET-MAD, with D3's dispersion, relaxed 32 placings, and has a work of separation of 0.58 J/m² for this one", "K₃Bi ends, before relaxing and in one cell of its face, in K, KBi at 1.8 Å", "Tm ends, before relaxing and in one cell of its face, in Tm, Tm at 2.7 Å", "the potential has no spin, and was given Y in place of Tm"], "other_endings": [], "bonding": "shortest distance across 3.35 Å (Tm–K, the film's atom first); contacts within 1.17 times their covalent radii and 0.7 Å of both atoms' shortest: Tm–K 6.1 per nm² at 3.35–3.93 Å, Tm–Bi 3.1 per nm² at 3.45 Å", "structure": {"cell_A": [[6.129, 0.0, 0.0], [-3.064, 5.308, 0.0], [0.0, 0.0, 53.76]], "symbols": "K K Bi K K K Bi K K K Bi K K K Bi K K K Bi K Tm Tm Tm Tm Tm Tm Tm Tm Tm Tm Tm Tm Tm Tm Tm", "substrate_atoms": 20, "positions_from_the_learned_potential_A": [[0.01, 3.54, 7.21], [0.01, 0.0, 9.05], [3.07, 1.77, 8.98], [-0.0, 3.54, 10.86], [3.06, 1.77, 12.66], [0.0, 0.0, 14.48], [-0.0, 3.54, 14.48], [3.06, 1.77, 16.29], [-0.0, 3.54, 18.09], [0.0, 0.0, 19.9], [3.06, 1.77, 19.9], [-0.0, 3.54, 21.72], [3.06, 1.77, 23.52], [0.0, 0.0, 25.33], [-0.0, 3.54, 25.33], [3.06, 1.77, 27.15], [0.0, 3.55, 28.84], [3.06, 5.29, 31.25], [3.06, 1.76, 30.88], [-0.01, 3.53, 32.07], [-0.05, 3.55, 46.55], [0.97, 1.79, 43.76], [-0.05, 3.57, 40.85], [1.04, 1.77, 37.96], [-0.03, 3.55, 35.43], [6.08, 0.02, 46.55], [4.03, 3.56, 43.76], [6.08, 0.03, 40.85], [3.98, 3.51, 37.95], [6.09, 0.01, 35.24], [3.01, 1.79, 46.55], [4.03, 0.02, 43.76], [3.01, 1.8, 40.85], [4.02, 0.1, 37.94], [3.03, 1.77, 34.37]], "relaxed_positions_A": [[0.01, 3.54, 7.21], [0.01, 0.0, 9.05], [3.07, 1.77, 8.98], [-0.0, 3.54, 10.86], [3.06, 1.77, 12.66], [0.0, 0.0, 14.48], [0.0, 3.54, 14.48], [3.06, 1.77, 16.29], [0.0, 3.54, 18.09], [0.0, 0.0, 19.9], [3.06, 1.77, 19.9], [0.0, 3.54, 21.72], [3.06, 1.77, 23.52], [0.0, 0.0, 25.33], [0.0, 3.54, 25.33], [3.06, 1.77, 27.15], [-0.0, 3.54, 28.84], [3.05, 5.31, 31.28], [3.05, 1.77, 30.99], [-0.01, 3.54, 32.08], [-0.04, 3.54, 46.25], [0.98, 1.78, 43.46], [-0.04, 3.55, 40.55], [1.04, 1.76, 37.83], [-0.04, 3.55, 35.43], [6.09, 0.0, 46.25], [4.04, 3.55, 43.46], [6.09, 0.02, 40.55], [3.99, 3.51, 37.83], [6.1, 0.01, 35.21], [3.02, 1.77, 46.25], [4.04, 0.01, 43.46], [3.02, 1.78, 40.55], [4.03, 0.08, 37.82], [3.04, 1.78, 34.45]], "largest_force_eV_per_A": 0.025}, "notes_on_the_results": {"warnings": ["Spin–orbit coupling may close or invert K₃Bi's gap, so its edges may be out by a few tenths of an eV.", "The Fermi level has reached r²SCAN's own conduction band, whose carriers hold it back, so the barriers are less sure. The edges are read just behind the relaxed atoms.", "A negative barrier's size isn't reliable, since the edges were corrected after the charge had settled, and the k-mesh misses the band's extremum. It means that there is little or no barrier, and that the other is about the gap.", "The comparison with measurements had no search of the whole zone, and took every spin–orbit shift from r²SCAN, so it doesn't test how the edges of K₃Bi are found here."]}, "run_times": ["structure search with the learned potential PET-MAD and D3 (35 atoms): 94 s on 16 vCPUs (AMD EPYC).", "r²SCAN+rVV10 potentials and edges of a bulk crystal in our DFT code (8 atoms): 8 s on 16 vCPUs (AMD EPYC).", "HSE06 band edges of a bulk crystal in our DFT code (8 atoms): 17 s on 16 vCPUs (AMD EPYC).", "r²SCAN+rVV10 relaxation of a slab in our DFT code, 3 runs (15 to 35 atoms): 29 to 167 s each on 16 vCPUs (AMD EPYC).", "r²SCAN+rVV10 single point of a slab in our DFT code, 3 runs (15 to 35 atoms): 20 to 70 s each on 16 vCPUs (AMD EPYC).", "HSE06 band edges of K₃Bi, at listed points and over the zone, in our DFT code (8 atoms): 13 s on 16 vCPUs (Intel Xeon).", "HSE06 band edges of K₃Bi over the zone, without and with spin–orbit coupling, each started from r²SCAN, in our DFT code (8 atoms): 55 s on 16 vCPUs (Intel Xeon)."]}